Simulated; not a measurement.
{"material": "P-3m1 CaZn₂P₂(0001) on P2/c MgWO₄(010)", "family": "junctions of semiconductors and insulators", "design": {"substrate": "MgWO4", "film": "CaZn2P2", "fit": 1}, "method": "One abrupt interface between two stoichiometric slabs in vacuum, at 0 K, with the film strained to the substrate. Indices are on the axes of each space group's standard setting. Each crystal was relaxed beforehand in r²SCAN+rVV10 in VASP. The learned potential PET-MAD ranked its faces and endings, and with D3 chose the arrangement, and but for magnetic metals and some other magnets set the film's thinning and inner displacements and each slab's far face, which DFT holds as they are. r²SCAN+rVV10 in our DFT code (PAW, 480 eV, dipole correction) relaxed up to 6 Å on each side of the interface, and the same atoms of each slab alone, for up to three pairs of endings. The values are those of the pair with the highest work of separation less the cost of its two cuts, which is the potential's less what the bare slabs gain in DFT. Band edges are those of the unstrained bulk crystals in HSE06, plus any spin–orbit shift from r²SCAN in VASP, lined up by the atoms' potentials in each slab's middle, and followed to the interface along any field there.", "check_against_measurements": {"summary": "The valence offsets were compared with published measurements on 103 pairs, whatever face was measured, and the conduction offsets on 40, many of them derived from measured gaps. They were 0.91 and 0.93 eV off (root mean square). Half of the valence offsets were within 0.38 eV, but 19 missed by over 1 eV, and the worst by 3.9 eV. Sorted afterwards, those with a face that is said to be made neutral by a partly filled plane, or with a warning of a field, did no better than predicting no change, and those with a gap of over 6 eV were about 1.2 eV off. The work and the dipole are unchecked. About a fifth of the library was added after this comparison: most of its magnets, ordered alloys and semimetals, every crystal of over 24 atoms, and those with Pr, Nd or a noble gas.", "properties": {"valence offset": {"bar": "missed, with a mean error in a change of 0.92 eV, against a bar of 0.35 and 1.76 for predicting no change", "least_change_taken_as_resolved": "0.95 eV"}, "conduction offset": {"bar": "missed, with a mean error in a change of 0.70 eV, against a bar of 0.35 and 1.42 for predicting no change", "least_change_taken_as_resolved": "0.95 eV"}}}, "warnings": ["Nothing tests how far the two crystals would react in time, or whether this interface could be grown. Other faces, endings or oxygen contents can give very different values."], "substrate": {"formula": "MgWO4", "space_group": "P2/c", "lattice_lengths_A": [4.658, 5.651, 4.908], "face": "(010)", "cells_in_the_ending": 1, "outer_planes_before_relaxing": "MgO₂, W at 1.1 Å, O₂ at 1.5 Å, O₂ at 2.7 Å", "on_the_relaxed_bare_face": "each element's outermost atom lies at a depth of 0.0 Å for O, 0.5 Å for Mg and 1.1 Å for W", "hse06_gap_eV": 4.81, "r2scan_rvv10_gap_without_spin_orbit_coupling_eV": 3.78, "spin_orbit_coupling_included": true, "bare_ionisation_energy_eV": 7.97, "bare_electron_affinity_eV": 3.15}, "film": {"formula": "CaZn2P2", "space_group": "P-3m1", "lattice_lengths_A": [4.004, 4.004, 6.79], "face": "(0001)", "cells_in_the_ending": 1, "outer_planes_before_relaxing": "Zn, P at 0.7 Å, Ca at 2.5 Å", "on_the_relaxed_bare_face": "each element's outermost atom lies at a depth of 0.0 Å for Zn, 0.4 Å for P and 2.3 Å for Ca", "note": "The lattice lengths are the unstrained crystal's, and the bare levels the strained film's.", "hse06_gap_eV": 1.5, "r2scan_rvv10_gap_without_spin_orbit_coupling_eV": 1.08, "spin_orbit_coupling_included": true, "bare_ionisation_energy_eV": 4.8, "bare_electron_affinity_eV": 3.3}, "fit": "5 cells of CaZn₂P₂(0001) on 3 of MgWO₄(010), with [1-100] along [10-1], in 68.6 Å² and 244 atoms; the film is strained by +2.5% and −3.6% in the plane and +0.5% along its normal", "values": {"valence_offset_eV": 4.04, "conduction_offset_eV": 0.72, "work_of_separation_J_per_m2": 0.51, "shortest_distance_across_A": 2.22, "interface_dipole_eV": 0.87, "alignment": "staggered (type II), with the lower conduction edge in MgWO₄ and the higher valence edge in CaZn₂P₂"}, "standard_errors": {}, "definitions": {"valence_offset_eV": "The film's valence edge less the substrate's.", "conduction_offset_eV": "The film's conduction edge less the substrate's.", "work_of_separation_J_per_m2": "The energy to part the interface into two relaxed slabs, with the film still strained.", "shortest_distance_across_A": "The shortest distance between an atom of the substrate and one of the film.", "interface_dipole_eV": "How far joining raises the film's levels against the substrate's, from where a common vacuum level puts them."}, "search": ["the learned potential PET-MAD, with D3's dispersion, relaxed 32 placings, and has a work of separation of 0.58 J/m² for this one", "MgWO₄ ends, before relaxing and in one cell of its face, in MgO₂, W at 1.1 Å, O₂ at 1.5 Å, O₂ at 2.7 Å", "CaZn₂P₂ ends, before relaxing and in one cell of its face, in Zn, P at 0.7 Å, Ca at 2.5 Å"], "other_endings": [], "bonding": "shortest distance across 2.22 Å (Zn–O, the film's atom first); contacts within 1.17 times their covalent radii and 0.7 Å of both atoms' shortest: none", "structure": {"cell_A": [[4.696, 4.908, 0.0], [-9.278, 4.908, 0.0], [0.0, 0.0, 64.0]], "symbols": "O O Mg W O O O O W Mg O O O O Mg W O O O O W Mg O O O O Mg W O O O O W Mg O O O O Mg W O O O O W Mg O O O O Mg W O O O O W Mg O O O O Mg W O O O O W Mg O O O O Mg W O O O O W Mg O O O O Mg W O O O O W Mg O O O O Mg W O O O O W Mg O O O O Mg W O O O O W Mg O O O O Mg W O O O O W Mg O O O O Mg W O O O O W Mg O O Zn P Ca P Zn Zn P Ca P Zn Zn P Ca P Zn Zn P Ca P Zn Zn P Ca P Zn Zn P Ca P Zn Zn P Ca P Zn Zn P Ca P Zn Zn P Ca P Zn Zn P Ca P Zn Zn P Ca P Zn Zn P Ca P Zn Zn P Ca P Zn Zn P Ca P Zn Zn P Ca P Zn Zn P Ca P Zn Zn P Ca P Zn Zn P Ca P Zn Zn P Ca P Zn Zn P Ca P Zn", "substrate_atoms": 144, "positions_from_the_learned_potential_A": [[-8.08, 4.58, 7.68], [-1.15, 7.7, 7.68], [-4.62, 6.14, 8.22], [-6.97, 3.69, 8.74], [-3.31, 7.1, 9.26], [-1.27, 5.18, 9.26], [-1.25, 7.65, 10.44], [-7.98, 4.63, 10.44], [-2.28, 6.14, 10.91], [-4.63, 3.68, 11.7], [-1.09, 5.38, 12.01], [-3.47, 6.89, 12.01], [-8.16, 4.43, 13.37], [-1.07, 7.84, 13.37], [-4.61, 6.13, 13.65], [-6.96, 3.68, 14.48], [-3.29, 7.04, 14.91], [-1.28, 5.23, 14.91], [-1.26, 7.68, 16.12], [-7.97, 4.59, 16.12], [-2.28, 6.13, 16.55], [-4.63, 3.68, 17.38], [-1.09, 5.39, 17.65], [-3.48, 6.88, 17.65], [-8.16, 4.43, 19.02], [-1.07, 7.84, 19.02], [-4.61, 6.13, 19.3], [-6.96, 3.68, 20.13], [-3.29, 7.04, 20.56], [-1.28, 5.23, 20.56], [-1.26, 7.68, 21.77], [-7.97, 4.59, 21.77], [-2.28, 6.13, 22.2], [-4.63, 3.68, 23.03], [-1.09, 5.39, 23.31], [-3.48, 6.88, 23.31], [-8.17, 4.42, 24.69], [-1.1, 7.84, 24.69], [-4.61, 6.12, 24.92], [-2.3, 8.56, 25.78], [-3.3, 7.04, 26.26], [-1.25, 5.22, 26.24], [-1.24, 7.62, 27.43], [-7.96, 4.6, 27.47], [-2.26, 6.13, 27.93], [-4.62, 3.7, 28.41], [-1.16, 5.2, 29.03], [-3.36, 7.04, 29.03], [1.24, 4.58, 7.68], [-5.81, 7.7, 7.68], [0.0, 1.23, 8.22], [2.35, 3.69, 8.74], [1.31, 2.19, 9.26], [-5.93, 5.18, 9.26], [-5.91, 7.65, 10.44], [1.34, 4.63, 10.44], [-6.94, 6.14, 10.91], [-4.59, 8.59, 11.7], [-5.75, 5.38, 12.01], [1.15, 1.98, 12.01], [1.16, 4.43, 13.37], [-5.72, 7.84, 13.37], [0.01, 1.23, 13.65], [2.36, 3.68, 14.48], [1.33, 2.14, 14.91], [-5.93, 5.23, 14.91], [-5.91, 7.68, 16.12], [1.35, 4.59, 16.12], [-6.94, 6.13, 16.55], [-4.59, 8.59, 17.38], [-5.74, 5.39, 17.65], [1.14, 1.97, 17.65], [1.16, 4.43, 19.02], [-5.72, 7.84, 19.02], [0.01, 1.23, 19.3], [2.36, 3.68, 20.13], [1.33, 2.14, 20.56], [-5.93, 5.23, 20.56], [-5.91, 7.68, 21.77], [1.35, 4.59, 21.77], [-6.94, 6.13, 22.2], [-4.59, 8.59, 23.03], [-5.74, 5.39, 23.31], [1.14, 1.97, 23.31], [1.17, 4.43, 24.7], [-5.74, 7.84, 24.69], [0.01, 1.23, 24.94], [2.36, 3.68, 25.79], [1.34, 2.15, 26.26], [-5.93, 5.19, 26.21], [-5.87, 7.67, 27.43], [1.31, 4.6, 27.46], [-6.85, 6.1, 27.85], [-4.65, 8.66, 28.6], [-5.7, 5.29, 28.91], [1.32, 2.01, 29.05], [-3.42, 4.58, 7.68], [-1.19, 2.8, 7.68], [0.04, 6.14, 8.22], [-2.31, 3.69, 8.74], [-3.35, 2.19, 9.26], [3.39, 5.18, 9.26], [-1.29, 2.74, 10.44], [-3.32, 4.63, 10.44], [-2.32, 1.23, 10.91], [0.03, 3.68, 11.7], [3.56, 5.38, 12.01], [-3.51, 1.98, 12.01], [-3.5, 4.43, 13.37], [-1.1, 2.94, 13.37], [0.05, 6.13, 13.65], [-2.3, 3.68, 14.48], [-3.33, 2.14, 14.91], [3.38, 5.23, 14.91], [-1.29, 2.77, 16.12], [-3.31, 4.59, 16.12], [2.38, 6.13, 16.55], [0.03, 3.68, 17.38], [3.57, 5.39, 17.65], [-3.52, 1.97, 17.65], [-3.5, 4.43, 19.02], [-1.1, 2.94, 19.02], [0.05, 6.13, 19.3], [-2.3, 3.68, 20.13], [-3.33, 2.14, 20.56], [3.38, 5.23, 20.56], [-1.29, 2.77, 21.77], [-3.31, 4.59, 21.77], [2.38, 6.13, 22.2], [0.03, 3.68, 23.03], [3.57, 5.39, 23.31], [-3.52, 1.97, 23.31], [-3.48, 4.43, 24.68], [-1.09, 2.94, 24.67], [0.05, 6.14, 24.91], [-2.27, 3.7, 25.77], [-3.33, 2.17, 26.21], [3.38, 5.21, 26.25], [-1.28, 2.75, 27.41], [-3.3, 4.65, 27.41], [2.3, 6.17, 27.85], [0.06, 3.55, 28.56], [3.42, 5.38, 29.05], [-3.5, 2.15, 28.9], [-0.32, 2.44, 56.32], [-7.42, 6.66, 55.96], [-8.99, 5.04, 54.04], [-0.31, 2.4, 52.26], [-7.41, 6.62, 51.55], [-0.32, 2.43, 49.75], [-7.42, 6.65, 49.04], [-8.99, 5.01, 47.24], [-0.31, 2.4, 45.45], [-7.41, 6.62, 44.73], [-0.32, 2.43, 42.93], [-7.42, 6.65, 42.21], [-8.99, 5.01, 40.42], [-0.31, 2.4, 38.62], [-7.41, 6.62, 37.9], [-0.32, 2.43, 36.1], [-7.43, 6.64, 35.39], [-8.99, 5.01, 33.53], [-0.33, 2.48, 31.74], [-7.46, 6.64, 31.13], [-3.09, 5.39, 56.32], [-0.91, 4.69, 55.96], [-2.49, 3.08, 54.04], [-3.08, 5.35, 52.26], [-0.9, 4.66, 51.55], [-3.09, 5.37, 49.75], [-0.91, 4.69, 49.04], [-2.48, 3.05, 47.24], [-3.08, 5.34, 45.45], [-0.9, 4.66, 44.73], [-3.09, 5.37, 42.93], [-0.91, 4.69, 42.21], [-2.48, 3.05, 40.42], [-3.08, 5.34, 38.62], [-0.9, 4.66, 37.9], [-3.09, 5.37, 36.1], [-0.9, 4.67, 35.42], [-2.44, 3.02, 33.64], [-3.1, 5.27, 31.92], [-0.94, 4.76, 31.27], [0.64, 6.37, 56.32], [2.82, 5.67, 55.96], [1.25, 4.06, 54.04], [0.65, 6.33, 52.26], [2.83, 5.64, 51.55], [0.64, 6.35, 49.75], [2.82, 5.67, 49.04], [1.25, 4.03, 47.24], [0.65, 6.32, 45.45], [2.83, 5.64, 44.73], [0.64, 6.35, 42.93], [2.82, 5.67, 42.21], [1.25, 4.03, 40.42], [0.65, 6.32, 38.62], [2.83, 5.64, 37.9], [0.64, 6.35, 36.1], [2.83, 5.65, 35.41], [1.29, 4.02, 33.54], [0.7, 6.29, 31.88], [2.9, 5.64, 31.14], [-5.87, 8.33, 56.32], [-3.69, 7.64, 55.96], [-5.26, 6.02, 54.04], [-5.86, 8.29, 52.26], [-3.67, 7.6, 51.55], [-5.86, 8.32, 49.75], [-3.69, 7.63, 49.04], [-5.25, 6.0, 47.24], [-5.85, 8.29, 45.45], [-3.67, 7.6, 44.73], [-5.86, 8.32, 42.93], [-3.69, 7.63, 42.21], [-5.25, 6.0, 40.42], [-5.85, 8.29, 38.62], [-3.67, 7.6, 37.9], [-5.86, 8.32, 36.1], [-3.7, 7.63, 35.41], [-5.29, 6.0, 33.58], [-5.79, 8.24, 31.63], [-3.6, 7.46, 31.22], [-6.83, 4.4, 56.32], [-4.65, 3.71, 55.96], [-1.52, 7.0, 54.04], [-6.82, 4.37, 52.26], [-4.64, 3.67, 51.55], [-6.83, 4.39, 49.75], [-4.65, 3.71, 49.04], [-1.52, 6.98, 47.24], [-6.81, 4.36, 45.45], [-4.64, 3.67, 44.73], [-6.83, 4.39, 42.93], [-4.65, 3.71, 42.21], [-1.52, 6.98, 40.42], [-6.81, 4.36, 38.62], [-4.64, 3.67, 37.9], [-6.83, 4.39, 36.1], [-4.65, 3.7, 35.42], [-1.53, 6.93, 33.65], [-6.84, 4.32, 31.76], [-4.65, 3.62, 31.54]], "relaxed_positions_A": [[-8.08, 4.58, 7.68], [-1.15, 7.7, 7.68], [-4.62, 6.14, 8.22], [-6.97, 3.69, 8.74], [-3.31, 7.1, 9.26], [-1.27, 5.18, 9.26], [-1.25, 7.65, 10.44], [-7.98, 4.63, 10.44], [-2.28, 6.14, 10.91], [-4.63, 3.68, 11.7], [-1.09, 5.38, 12.01], [-3.47, 6.89, 12.01], [-8.16, 4.43, 13.37], [-1.07, 7.84, 13.37], [-4.61, 6.13, 13.65], [-6.96, 3.68, 14.48], [-3.29, 7.04, 14.91], [-1.28, 5.23, 14.91], [-1.26, 7.68, 16.12], [-7.97, 4.59, 16.12], [-2.28, 6.13, 16.55], [-4.63, 3.68, 17.38], [-1.09, 5.39, 17.65], [-3.48, 6.88, 17.65], [-8.16, 4.43, 19.02], [-1.07, 7.84, 19.02], [-4.61, 6.13, 19.3], [-6.96, 3.68, 20.13], [-3.29, 7.04, 20.56], [-1.28, 5.23, 20.56], [-1.26, 7.68, 21.77], [-7.97, 4.59, 21.77], [-2.28, 6.13, 22.2], [-4.63, 3.68, 23.03], [-1.09, 5.39, 23.31], [-3.48, 6.88, 23.31], [-8.17, 4.42, 24.69], [-1.09, 7.84, 24.68], [-4.61, 6.13, 24.96], [-2.29, 8.57, 25.79], [-3.29, 7.04, 26.24], [-1.26, 5.22, 26.23], [-1.23, 7.63, 27.43], [-7.97, 4.6, 27.47], [-2.26, 6.13, 27.93], [-4.62, 3.71, 28.48], [-1.16, 5.23, 29.02], [-3.37, 7.01, 29.02], [1.24, 4.58, 7.68], [-5.81, 7.7, 7.68], [0.0, 1.23, 8.22], [2.35, 3.69, 8.74], [1.31, 2.19, 9.26], [-5.93, 5.18, 9.26], [-5.91, 7.65, 10.44], [1.34, 4.63, 10.44], [-6.94, 6.14, 10.91], [-4.59, 8.59, 11.7], [-5.75, 5.38, 12.01], [1.15, 1.98, 12.01], [1.16, 4.43, 13.37], [-5.72, 7.84, 13.37], [0.01, 1.23, 13.65], [2.36, 3.68, 14.48], [1.33, 2.14, 14.91], [-5.93, 5.23, 14.91], [-5.91, 7.68, 16.12], [1.35, 4.59, 16.12], [-6.94, 6.13, 16.55], [-4.59, 8.59, 17.38], [-5.74, 5.39, 17.65], [1.14, 1.97, 17.65], [1.16, 4.43, 19.02], [-5.72, 7.84, 19.02], [0.01, 1.23, 19.3], [2.36, 3.68, 20.13], [1.33, 2.14, 20.56], [-5.93, 5.23, 20.56], [-5.91, 7.68, 21.77], [1.35, 4.59, 21.77], [-6.94, 6.13, 22.2], [-4.59, 8.59, 23.03], [-5.74, 5.39, 23.31], [1.14, 1.97, 23.31], [1.17, 4.43, 24.7], [-5.73, 7.84, 24.68], [0.01, 1.23, 24.98], [2.36, 3.68, 25.8], [1.34, 2.14, 26.24], [-5.93, 5.2, 26.21], [-5.87, 7.68, 27.43], [1.32, 4.6, 27.46], [-6.87, 6.11, 27.87], [-4.64, 8.64, 28.66], [-5.7, 5.31, 28.91], [1.31, 2.01, 29.04], [-3.42, 4.58, 7.68], [-1.19, 2.8, 7.68], [0.04, 6.14, 8.22], [-2.31, 3.69, 8.74], [-3.35, 2.19, 9.26], [3.39, 5.18, 9.26], [-1.29, 2.74, 10.44], [-3.32, 4.63, 10.44], [-2.32, 1.23, 10.91], [0.03, 3.68, 11.7], [3.56, 5.38, 12.01], [-3.51, 1.98, 12.01], [-3.5, 4.43, 13.37], [-1.1, 2.94, 13.37], [0.05, 6.13, 13.65], [-2.3, 3.68, 14.48], [-3.33, 2.14, 14.91], [3.38, 5.23, 14.91], [-1.29, 2.77, 16.12], [-3.31, 4.59, 16.12], [2.38, 6.13, 16.55], [0.03, 3.68, 17.38], [3.57, 5.39, 17.65], [-3.52, 1.97, 17.65], [-3.5, 4.43, 19.02], [-1.1, 2.94, 19.02], [0.05, 6.13, 19.3], [-2.3, 3.68, 20.13], [-3.33, 2.14, 20.56], [3.38, 5.23, 20.56], [-1.29, 2.77, 21.77], [-3.31, 4.59, 21.77], [2.38, 6.13, 22.2], [0.03, 3.68, 23.03], [3.57, 5.39, 23.31], [-3.52, 1.97, 23.31], [-3.48, 4.43, 24.68], [-1.1, 2.94, 24.67], [0.05, 6.14, 24.96], [-2.27, 3.7, 25.78], [-3.32, 2.16, 26.2], [3.37, 5.22, 26.24], [-1.27, 2.75, 27.41], [-3.3, 4.64, 27.42], [2.32, 6.16, 27.87], [0.05, 3.57, 28.62], [3.45, 5.38, 29.04], [-3.49, 2.13, 28.9], [-0.32, 2.43, 56.37], [-7.42, 6.64, 56.0], [-9.0, 5.03, 54.08], [-0.31, 2.39, 52.31], [-7.41, 6.61, 51.6], [-0.32, 2.42, 49.8], [-7.42, 6.64, 49.08], [-8.99, 5.0, 47.28], [-0.31, 2.39, 45.49], [-7.41, 6.61, 44.77], [-0.32, 2.42, 42.97], [-7.42, 6.64, 42.26], [-8.99, 5.0, 40.46], [-0.31, 2.39, 38.66], [-7.41, 6.61, 37.95], [-0.32, 2.42, 36.14], [-7.43, 6.64, 35.42], [-8.99, 4.98, 33.59], [-0.34, 2.48, 31.72], [-7.46, 6.63, 31.18], [-3.1, 5.38, 56.37], [-0.92, 4.68, 56.0], [-2.49, 3.07, 54.08], [-3.09, 5.34, 52.31], [-0.91, 4.64, 51.6], [-3.1, 5.36, 49.8], [-0.92, 4.68, 49.08], [-2.48, 3.04, 47.28], [-3.08, 5.33, 45.49], [-0.91, 4.64, 44.77], [-3.1, 5.36, 42.97], [-0.92, 4.68, 42.26], [-2.48, 3.04, 40.46], [-3.08, 5.33, 38.66], [-0.91, 4.64, 37.95], [-3.1, 5.36, 36.14], [-0.91, 4.67, 35.45], [-2.44, 3.01, 33.69], [-3.11, 5.27, 31.9], [-0.95, 4.75, 31.31], [0.64, 6.36, 56.37], [2.82, 5.66, 56.0], [1.24, 4.05, 54.08], [0.65, 6.32, 52.31], [2.83, 5.63, 51.6], [0.64, 6.34, 49.8], [2.82, 5.66, 49.08], [1.25, 4.02, 47.28], [0.65, 6.31, 45.49], [2.83, 5.63, 44.77], [0.64, 6.34, 42.97], [2.82, 5.66, 42.26], [1.25, 4.02, 40.46], [0.65, 6.31, 38.66], [2.83, 5.63, 37.95], [0.64, 6.34, 36.14], [2.82, 5.64, 35.43], [1.28, 4.01, 33.6], [0.69, 6.29, 31.88], [2.88, 5.64, 31.2], [-5.87, 8.32, 56.37], [-3.69, 7.63, 56.0], [-5.26, 6.01, 54.08], [-5.86, 8.28, 52.31], [-3.68, 7.59, 51.6], [-5.87, 8.31, 49.8], [-3.69, 7.62, 49.08], [-5.26, 5.99, 47.28], [-5.86, 8.27, 45.49], [-3.68, 7.59, 44.77], [-5.87, 8.31, 42.97], [-3.69, 7.62, 42.26], [-5.26, 5.99, 40.46], [-5.86, 8.27, 38.66], [-3.68, 7.59, 37.95], [-5.87, 8.31, 36.14], [-3.7, 7.62, 35.43], [-5.29, 5.99, 33.64], [-5.8, 8.24, 31.6], [-3.61, 7.46, 31.27], [-6.83, 4.39, 56.37], [-4.65, 3.7, 56.0], [-1.53, 6.99, 54.08], [-6.82, 4.36, 52.31], [-4.64, 3.66, 51.6], [-6.83, 4.38, 49.8], [-4.65, 3.7, 49.08], [-1.52, 6.97, 47.28], [-6.82, 4.35, 45.49], [-4.64, 3.66, 44.77], [-6.83, 4.38, 42.97], [-4.65, 3.7, 42.26], [-1.52, 6.97, 40.46], [-6.82, 4.35, 38.66], [-4.64, 3.66, 37.95], [-6.83, 4.38, 36.14], [-4.65, 3.69, 35.44], [-1.54, 6.92, 33.7], [-6.85, 4.32, 31.73], [-4.66, 3.61, 31.57]], "largest_force_eV_per_A": 0.06}, "run_times": ["structure search with the learned potential PET-MAD and D3 (244 atoms): 341 s on 16 vCPUs (AMD EPYC).", "r²SCAN+rVV10 potentials and edges of a bulk crystal in our DFT code, 2 runs (5 to 12 atoms): 5 to 6 s each on 16 vCPUs (AMD EPYC).", "HSE06 band edges of a bulk crystal in our DFT code, 2 runs (5 to 12 atoms): 8 to 13 s each on 16 vCPUs (AMD EPYC).", "r²SCAN+rVV10 relaxation of a slab in our DFT code, 3 runs (100 to 244 atoms): 130 to 1,693 s each on 16 vCPUs (Intel Xeon).", "r²SCAN+rVV10 single point of a slab in our DFT code, 3 runs (100 to 244 atoms): 83 to 606 s each on 16 vCPUs (Intel Xeon)."]}